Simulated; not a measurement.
{"formula": "La6RhGe2S14", "space_group": "P1", "property": "surface energy and band edges", "of": {"face": "(0 0 1)", "terminations": ["half a plane of S, with S at 0.47 Å and S at 1.02 Å beneath it as cut", "half a plane of S, with S at 0.61 Å and La at 1.03 Å beneath it as cut"]}, "method": {"name": "r²SCAN on a slab", "program": "dft"}, "notes": ["The cut leaves half of one plane on each side, and a face that ends in a whole plane can have very different values.", "The cut breaks 12.5 La–S (2.94 to 3.13 Å) and 0.8 Ge–S (2.23 Å) bonds per nm², for the two new faces together.", "The slab's two sides differ, so its energy and stress are their means, and any pair of numbers is in the order of the terminations.", "The slab is bare and stoichiometric. A learned potential (PET-OMat) chose its cut.", "The remaining notes are on the crystal's structure and ground state.", "r²SCAN can choose the wrong magnetic order, or give one to a crystal that really has none."], "caution": "Some of these results are doubtful; see the notes after them.", "values": {"mean_surface_energy_J_per_m2": null, "ionisation_energy_eV": null, "electron_affinity_eV": null}, "structure": {"cell": {"a": 5.864, "b": 10.227, "c": 10.358, "alpha": 119.18, "beta": 90.44, "gamma": 90}, "sites": [["La", "1a", 0, 0, 0], ["La", "1a", 0.0005, 0.5823, 0.4877], ["La", "1a", 0.4948, 0.4638, 0.7231], ["La", "1a", 0.4973, 0.3524, 0.1325], ["La", "1a", 0.4992, 0.8772, 0.2357], ["La", "1a", 0.9972, 0.1073, 0.5872], ["Rh", "1a", 0.2654, 0.2303, 0.361], ["Ge", "1a", 0.413, 0.8996, 0.6937], ["Ge", "1a", 0.918, 0.5608, 0.0293], ["S", "1a", 0.0169, 0.3973, 0.621], ["S", "1a", 0.0376, 0.3129, 0.213], ["S", "1a", 0.0383, 0.9987, 0.2749], ["S", "1a", 0.2651, 0.8169, 0.469], ["S", "1a", 0.2657, 0.7519, 0.7735], ["S", "1a", 0.2665, 0.126, 0.8346], ["S", "1a", 0.2896, 0.5652, 0.0322], ["S", "1a", 0.4847, 0.4632, 0.4435], ["S", "1a", 0.4872, 0.1518, 0.5143], ["S", "1a", 0.5079, 0.0624, 0.1033], ["S", "1a", 0.7688, 0.7123, 0.9543], ["S", "1a", 0.7701, 0.3339, 0.8863], ["S", "1a", 0.7725, 0.6408, 0.2538], ["S", "1a", 0.7848, 0.8958, 0.6902]], "relaxed_in": "r²SCAN", "starting_structure": "a guess, made by putting other elements into another crystal's structure, and relaxing or resizing it with learned potentials", "slab": {"atoms": 138, "thickness_A": 27.1, "surface_cell": {"a": 5.86, "b": 20.45, "gamma": 90.0}}}, "ground_state": {"method": "r²SCAN", "program": "dft", "energy_above_hull_meV_per_atom": 1, "magnetic_order": "ferromagnetic", "kind_of_order_is_decided_in_this_method": false}, "notes_on_the_results": {"notes": ["As cut, the slab has an electric field inside, from a polar cut or from charge that passes between its sides, and it wasn't relaxed. Another termination of this face needn't have one. Such a field tilts a slab's levels, and makes its energy depend on its thickness. So its figures are unreliable, and none is given as a value.", "The remaining notes are on the crystal's structure and ground state.", "The crystal's relaxation began in space group P3 with 23 atoms in the primitive cell, and didn't keep that symmetry.", "The magnetic order is undecided, since the lowest states are too close to rank with confidence.", "Without a U, the gap in r²SCAN of a compound with moments on an open d shell can be several times too narrow.", "The ground state leaves out spin–orbit coupling, which is strong on Rh, and can change or remove the moments, and with them the order and any gap."], "on_the_method": {"known_error": "None applies, since it gives no value."}}, "run_times": {"this_property": ["The learned potential PET-OMat, first guess at the structure, which DFT may not use (23 atoms): 11 s on 4 vCPUs (AMD EPYC).", "The learned potential PET-OMat, screening and relaxations of candidate slabs, 3 runs (at most 96 atoms): from 2.0 min (1 face) to 6.1 min (12 faces) on 16 vCPUs (AMD EPYC), summing to 11 min.", "r²SCAN single point, 23 runs: from 29 s (23 atoms, 60 k-points, spin-polarised) to 21 min (69 atoms, 36 k-points, spin-polarised, cell with vacuum) on 16 vCPUs, summing to 2.2 h.", "r²SCAN single point, 6 runs (spin-polarised): from 3.2 min (46 atoms, 240 k-points) to 34 min (138 atoms, 30 k-points, cell with vacuum) on 32 vCPUs, summing to 1.7 h.", "r²SCAN relaxation in a fixed cell, 6 runs (spin-polarised, cell with vacuum): from 3.5 min (46 atoms, 12 k-points, 6 steps) to 13 min (92 atoms, 6 k-points, 8 steps) on 16 vCPUs (Intel Xeon), summing to 47 min.", "r²SCAN relaxation in a fixed cell (138 atoms, 6 k-points, spin-polarised, cell with vacuum, 9 steps): 6.5 min on 32 vCPUs (AMD EPYC).", "r²SCAN single point with band energies, 5 runs (spin-polarised): from 28 s (23 atoms, 12 k-points, bands at 1 k-point) to 24 min (138 atoms, 6 k-points, bands at 14 k-points, cell with vacuum) on 16 vCPUs, summing to 38 min.", "HSE06 single point with band energies (23 atoms, 12 k-points, bands at 2 k-points, spin-polarised): 78 s on 16 vCPUs (Intel Xeon).", "HSE06 single point, 3 runs (cell with vacuum): from 6.9 min to 8.5 min (both of those: 46 atoms, 6 k-points, spin-polarised) on 16 vCPUs (Intel Xeon), summing to 23 min.", "Together these used 124 vCPU-hours.", "These runs were for 6 cuts of its faces together."]}}